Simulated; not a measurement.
{"material": "Fm-3m ThSe(100) on P4/nmm LaSF(001)", "family": "metals on semiconductors and insulators", "design": {"substrate": "LaSF", "film": "ThSe", "fit": 1}, "method": "One abrupt interface between two stoichiometric slabs in vacuum, at 0 K, with the film strained to the substrate. Indices are on the axes of each space group's standard setting. Each crystal was relaxed beforehand in r²SCAN+rVV10 in VASP. The learned potential PET-MAD ranked its faces and endings, and with D3 chose the arrangement, and but for magnetic metals and some other magnets set the film's thinning and inner displacements and each slab's far face, which DFT holds as they are. r²SCAN+rVV10 in our DFT code (PAW, 480 eV, dipole correction) relaxed up to 6 Å on each side of the interface, and the same atoms of each slab alone, for up to three pairs of endings. The values are those of the pair with the highest work of separation less the cost of its two cuts, which is the potential's less what the bare slabs gain in DFT. Band edges are those of the unstrained bulk crystals in HSE06, plus any spin–orbit shift from r²SCAN in VASP, lined up by the atoms' potentials in each slab's middle, and followed to the interface along any field there.", "check_against_measurements": {"summary": "The barriers were compared with published measurements on 249 pairs, whatever face was measured and with a pair's two barriers related by its measured gap, and were 0.45 eV off for electrons and 0.53 for holes (root mean square), with the largest misses on wide gaps. Their differences between two substrates under one metal beat predicting none, though for electrons only narrowly without the gaps of over 5 eV, but those between two metals on one substrate didn't: they were 0.44 eV off against 0.38, though 70% of those measured at 0.2 eV or more had the right sign. The works were compared with those of 62 pairs, mostly from liquid drops on ceramics or glass and then raised by 28% (the median by which the solid metals' calculated surface energies exceed their liquids' measured surface tensions), and were 0.76 J/m² too high on average, most of all on nitrides, SiC and diamond, and their differences were worse than predicting none (1.04 against 0.54 J/m²). The dipole is unchecked. Where two metals' barriers were calculated to differ by 0.65 eV or more, the measured difference was typically a third of that, so a ranking of metals is the calculation's, and may not hold in real contacts. The 25 electron barriers that were calculated at 0.6 eV or less, with 1.5 eV or more for holes, were 0.5 eV too low on average. About a fifth of the library was added after this comparison: most of its magnets, ordered alloys and semimetals, every crystal of over 24 atoms, and those with Pr, Nd or a noble gas. Eleven electron barriers with those metals, seven of them Cr's, were then 0.77 eV off, or 0.43 without Cr on BN, which was 2.2 eV too low. Three more were stopped unfinished.", "properties": {"electron barrier": {"bar": "missed, with an error in a change of substrate of 0.63 eV, against a bar of 0.40 and 1.31 for predicting no change", "least_change_taken_as_resolved": "0.65 eV"}, "hole barrier": {"bar": "missed, with an error in a change of substrate of 0.80 eV, against a bar of 0.40 and 1.71 for predicting no change", "least_change_taken_as_resolved": "0.8 eV"}}, "failed": {"a barrier's change between two metals on one substrate": "an error of 0.44 eV, against a bar of 0.40 and 0.38 for predicting no change", "work of separation": "an error in a change of 1.04 J/m², against a bar of 0.45 and 0.54 for predicting no change"}}, "known_limit": "Against measurements of liquid metals on crystals with a gap, this method's works of separation did worse than predicting no change. They are those of ideal, clean faces, and can be many times the measured ones, above all on diamond, SiC and nitrides.", "warnings": ["Nothing tests how far the two crystals would react in time, or whether this interface could be grown. Other faces, endings or oxygen contents can give very different values."], "caution": "Some of these results are doubtful; see the notes after them.", "substrate": {"formula": "LaSF", "space_group": "P4/nmm", "lattice_lengths_A": [4.039, 4.039, 6.932], "face": "(001)", "cells_in_the_ending": 1, "outer_planes_before_relaxing": "S, La at 0.8 Å, F₂ at 2.4 Å", "on_the_relaxed_bare_face": "each element's outermost atom lies at a depth of 0.0 Å for S, 0.9 Å for La and 2.5 Å for F", "hse06_gap_eV": 2.35, "r2scan_rvv10_gap_without_spin_orbit_coupling_eV": 1.82, "spin_orbit_coupling_included": true, "bare_ionisation_energy_eV": 7.01, "bare_electron_affinity_eV": 4.66}, "film": {"formula": "ThSe", "space_group": "Fm-3m", "lattice_lengths_A": [5.926, 5.926, 5.926], "face": "(100)", "cells_in_the_ending": 1, "outer_planes_before_relaxing": "ThSe, ThSe at 3.0 Å", "on_the_relaxed_bare_face": "each element's outermost atom lies at a depth of 0.0 Å for Se and 0.7 Å for Th", "note": "The lattice lengths are the unstrained crystal's, and the bare levels the strained film's.", "bare_work_function_eV": 2.89}, "fit": "1 cell of ThSe(100) on 1 of LaSF(001), with [01-1] along [100], in 16.3 Å² and 26 atoms; the film is strained by −3.6% and −3.6% in the plane and +1.7% along its normal", "values": {"electron_barrier_eV": -0.28, "hole_barrier_eV": 2.63, "work_of_separation_J_per_m2": 1.6, "shortest_distance_across_A": 2.85, "interface_dipole_eV": -1.49}, "standard_errors": {"electron_barrier_eV": 0.28, "hole_barrier_eV": 0.28, "interface_dipole_eV": 0.28}, "definitions": {"electron_barrier_eV": "The substrate's conduction edge less the Fermi level.", "hole_barrier_eV": "The Fermi level less the substrate's valence edge.", "work_of_separation_J_per_m2": "The energy to part the interface into two relaxed slabs, with the film still strained.", "shortest_distance_across_A": "The shortest distance between an atom of the substrate and one of the film.", "interface_dipole_eV": "How far joining raises the film's levels against the substrate's, from where a common vacuum level puts them.", "standard_errors": "Rough allowances for tied endings, a field in a slab, charge in r²SCAN's bands or a semimetal's gap on the k-mesh. They aren't statistical, and leave out the method's own error."}, "search": ["the learned potential PET-MAD, with D3's dispersion, relaxed 32 placings, and has a work of separation of 1.45 J/m² for this one", "LaSF ends, before relaxing and in one cell of its face, in S, La at 0.8 Å, F₂ at 2.4 Å", "ThSe ends, before relaxing and in one cell of its face, in ThSe, ThSe at 3.0 Å"], "other_endings": [], "bonding": "shortest distance across 2.85 Å (Th–S, the film's atom first); contacts within 1.17 times their covalent radii and 0.7 Å of both atoms' shortest: Th–S 6.1 per nm² at 2.85 Å, Se–La 6.1 per nm² at 3.19 Å", "structure": {"cell_A": [[4.039, 0.0, 0.0], [0.0, 4.039, 0.0], [0.0, 0.0, 44.8]], "symbols": "S La F F La S S La F F La S S La F F La S Th Se Th Se Th Se Th Se", "substrate_atoms": 18, "positions_from_the_learned_potential_A": [[2.02, 0.0, 6.83], [0.0, 2.01, 7.73], [0.01, 4.03, 9.35], [2.02, 2.02, 9.34], [2.02, 4.04, 10.95], [0.0, 2.02, 11.77], [2.02, 0.0, 13.88], [0.0, 2.02, 14.7], [0.0, 0.0, 16.29], [2.02, 2.02, 16.29], [2.02, 0.0, 17.88], [0.0, 2.02, 18.71], [2.02, 0.0, 20.81], [0.0, 2.02, 21.58], [0.0, 4.04, 23.26], [2.02, 2.02, 23.26], [2.02, 0.0, 24.8], [0.0, 2.02, 25.74], [2.01, 0.01, 37.2], [4.03, 2.03, 37.97], [4.04, 2.04, 34.79], [2.02, 0.02, 34.24], [2.03, 0.01, 31.09], [0.01, 2.03, 31.73], [0.0, 2.02, 28.66], [2.02, 0.0, 28.02]], "relaxed_positions_A": [[2.02, 0.0, 6.83], [0.0, 2.01, 7.73], [0.01, 4.03, 9.35], [2.02, 2.02, 9.34], [2.02, 4.04, 10.95], [0.0, 2.02, 11.77], [2.02, 0.0, 13.88], [0.0, 2.02, 14.7], [0.0, 0.0, 16.29], [2.02, 2.02, 16.29], [2.02, 0.0, 17.88], [0.0, 2.02, 18.71], [2.02, 0.0, 20.81], [0.0, 2.02, 21.58], [0.0, 4.04, 23.25], [2.02, 2.02, 23.25], [2.02, 0.0, 24.79], [0.0, 2.02, 25.68], [2.01, -0.01, 37.08], [4.03, 2.01, 37.85], [4.04, 2.02, 34.68], [2.02, -0.0, 34.13], [2.02, -0.0, 31.11], [0.0, 2.02, 31.64], [0.0, 2.02, 28.53], [2.02, 0.0, 27.98]], "largest_force_eV_per_A": 0.012}, "notes_on_the_results": {"warnings": ["The Fermi level has reached r²SCAN's own conduction band, whose carriers hold it back, so the barriers are less sure. The edges are read just behind the relaxed atoms.", "A negative barrier's size isn't reliable, since the edges were corrected after the charge had settled, and the k-mesh misses the band's extremum. It means that there is little or no barrier, and that the other is about the gap.", "In the joined cell, through much of the slab of ThSe, some distances between neighbours have changed by about 0.3 Å beyond any strain, so it may no longer have the structure that is named."]}, "run_times": ["structure search with the learned potential PET-MAD and D3 (26 atoms): 97 s on 16 vCPUs (AMD EPYC).", "r²SCAN+rVV10 potentials and edges of a bulk crystal in our DFT code (6 atoms): 9 s on 16 vCPUs (Intel Xeon).", "HSE06 band edges of a bulk crystal in our DFT code (6 atoms): 19 s on 16 vCPUs (Intel Xeon).", "r²SCAN+rVV10 relaxation of a slab in our DFT code, 3 runs (8 to 26 atoms): 17 to 115 s each on 16 vCPUs (AMD EPYC).", "r²SCAN+rVV10 single point of a slab in our DFT code, 3 runs (8 to 26 atoms): 14 to 68 s each on 16 vCPUs (AMD EPYC, Intel Xeon)."]}